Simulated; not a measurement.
{"series": "Core-level shifts of N in crystalline InGaZnO₄, with Ga and Zn ordered in rows", "what_changes": "its site, its partner and the charge", "about": "These values are gathered from the members' own records, and the series may have further members that aren't given here. A pair of members is compared in the methods that have both. The methods disagree on it if two put it in opposite orders, each by more than any stated margin, and it's otherwise too close to tell if one is within that margin. Signs are counted likewise. A percentage is null where the mean size is within the margin. Agreement between methods doesn't show that they're right.", "quantities": [{"quantity": "its N 1s shift, against the line of N_O(-1) in the same crystal, in eV", "methods_and_checks": ["Each is a ΔSCF shift in VASP, with a whole core hole, on r²SCAN's structure in a cell of 168 sites, and is positive for a higher binding energy. A small v is a vacancy. This method missed its lab check: r²SCAN's shifts of hosts' atoms were a mean 56% off those measured for the same bonds at surfaces, at interfaces and in films, mostly too large at charged defects and too small at neutral ones, and its shifts of guests were 89% off. That of Si–H in silicon had the wrong sign, and no metal's line was checked."], "members": [{"member": "Al_Zn–N_O(0)", "note": "The N has 2 Ga at 1.89 Å, 1 Zn at 1.95 Å and 1 Al at 1.99 Å. The site of O that holds N is of kind 2 of 4, which has 2 Ga at 1.89 to 1.90 Å and 2 Zn at 1.99 to 2.34 Å in the perfect crystal.", "r²SCAN": 0.76, "HSE06": 0.8, "PBEsol": 0.7}, {"member": "F_O–N_O(0)", "note": "The N has 2 Ga at 1.86 to 1.90 Å and 2 Zn at 1.96 to 2.02 Å. The site of O that holds F is of kind 1 of 4, which has 2 Ga at 1.88 to 2.15 Å and 2 Zn at 1.97 Å in the perfect crystal. The site of O that holds N is of kind 2 of 4, which has 2 Ga at 1.89 to 1.90 Å and 2 Zn at 1.99 to 2.34 Å in the perfect crystal.", "r²SCAN": 0.73, "HSE06": 0.75, "PBEsol": 0.7}, {"member": "Ga_Zn–N_O(0)", "note": "The N has 3 Ga at 1.89 to 2.00 Å and 1 Zn at 1.96 Å. The site of O that holds N is of kind 2 of 4, which has 2 Ga at 1.89 to 1.90 Å and 2 Zn at 1.99 to 2.34 Å in the perfect crystal.", "r²SCAN": 0.92, "HSE06": 0.97, "PBEsol": 0.87}, {"member": "N_O–H_i(0)", "note": "The N has 1 H at 1.02 Å, 2 Ga at 1.92 Å and 1 Zn at 2.01 Å. The site of O that holds N is of kind 2 of 4, which has 2 Ga at 1.90 Å and 2 Zn at 1.99 to 2.34 Å in the perfect crystal.", "r²SCAN": 1.67, "HSE06": 1.71, "PBEsol": 1.48}, {"member": "N_O–Si_Ga(+2)", "note": "The N has 1 O at 1.59 Å, 1 Si at 1.74 Å, 1 Ga at 2.01 Å and 1 Zn at 2.06 Å. The site of O that holds N is of kind 2 of 4, which has 2 Ga at 1.90 Å and 2 Zn at 1.99 to 2.34 Å in the perfect crystal. With the hole the lowest empty level lies only 0.13 eV in PBEsol above the highest filled one, at this k-point. So some charge may have fallen towards that hole, or another final state may lie close by, and this shift is less sure.", "r²SCAN": 3.99, "HSE06": 4.16, "PBEsol": 3.71}, {"member": "N_O–Si_Ga(0)", "note": "The N has 1 Si at 1.70 Å, 1 Ga at 1.93 Å and 2 Zn at 1.98 to 2.18 Å. The site of O that holds N is of kind 2 of 4, which has 2 Ga at 1.90 Å and 2 Zn at 1.99 to 2.34 Å in the perfect crystal.", "r²SCAN": 0.78, "HSE06": 0.81, "PBEsol": 0.7}, {"member": "N_O–Sn_Ga(0)", "note": "The N has 1 Ga at 1.88 Å, 2 Zn at 1.95 to 1.96 Å and 1 Sn at 2.06 Å. The site of O that holds N is of kind 1 of 4, which has 2 Ga at 1.88 to 2.15 Å and 2 Zn at 1.97 Å in the perfect crystal.", "r²SCAN": 0.76, "HSE06": 0.8, "PBEsol": 0.72}, {"member": "N_O–Sn_In(0)", "note": "The N has 1 Ga at 1.92 Å, 1 Sn at 2.09 Å and 2 In at 2.17 to 2.18 Å. The site of O that holds N is of kind 4 of 4, which has 1 Ga at 1.94 Å and 3 In at 2.21 to 2.23 Å in the perfect crystal. The site of In that holds Sn is of kind 1 of 2, which has 6 O at 2.17 to 2.23 Å in the perfect crystal.", "r²SCAN": 0.5, "HSE06": 0.59, "PBEsol": 0.45}, {"member": "N_O–W_In(+2)", "note": "The N has 1 W at 1.80 Å, 1 Ga at 2.05 Å and 2 In at 2.41 to 2.42 Å. The site of In that holds W is of kind 1 of 2, which has 6 O at 2.17 to 2.23 Å in the perfect crystal. The site of O that holds N is of kind 4 of 4, which has 1 Ga at 1.94 Å and 3 In at 2.21 to 2.23 Å in the perfect crystal.", "r²SCAN": 2.18, "HSE06": 2.39, "PBEsol": 1.92}, {"member": "N_O–v_O(+1)", "note": "The N has 2 Ga at 1.85 to 1.90 Å and 2 Zn at 2.00 to 2.01 Å. The empty site of O is of kind 1 of 4, which has 2 Ga at 1.88 to 2.15 Å and 2 Zn at 1.97 Å in the perfect crystal. The site of O that holds N is of kind 1 of 4, which has 2 Ga at 1.88 to 2.15 Å and 2 Zn at 1.97 Å in the perfect crystal.", "r²SCAN": 1.35, "HSE06": 1.4, "PBEsol": 1.26}, {"member": "N_O–v_O(-1)", "note": "The N has 2 Ga at 1.86 to 1.90 Å and 2 Zn at 1.95 to 2.03 Å. The empty site of O is of kind 1 of 4, which has 2 Ga at 1.88 to 2.15 Å and 2 Zn at 1.97 Å in the perfect crystal. The site of O that holds N is of kind 2 of 4, which has 2 Ga at 1.90 Å and 2 Zn at 1.99 to 2.34 Å in the perfect crystal.", "r²SCAN": 0.32, "HSE06": 0.31, "PBEsol": 0.33}], "agreement": {"margin": 0.1, "all methods": {"on_each_member's_sign": {"agree": 11, "disagree": 0}, "on_each_pair's_order": {"agree": 49, "disagree": 0, "too_close_to_tell": 6}}, "HSE06 against r²SCAN": {"on_each_member's_sign": {"agree": 11, "disagree": 0}, "on_each_pair's_order": {"agree": 49, "disagree": 0, "too_close_to_tell": 6}, "mean_difference": 0.0664, "mean_absolute_difference_as_percent_of_the_mean_size": 5.4, "mean_absolute_difference_in_changes_between_members_as_percent_of_their_mean_size": 6.5}, "PBEsol against r²SCAN": {"on_each_member's_sign": {"agree": 11, "disagree": 0}, "on_each_pair's_order": {"agree": 49, "disagree": 0, "too_close_to_tell": 6}, "mean_difference": -0.102, "mean_absolute_difference_as_percent_of_the_mean_size": 8.2, "mean_absolute_difference_in_changes_between_members_as_percent_of_their_mean_size": 10.0}}}]}